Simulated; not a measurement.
{"material": "I4/mmm TiAl₃(101) on P-3m1 CaMg₂N₂(0001)", "family": "metals on semiconductors and insulators", "design": {"substrate": "CaMg2N2", "film": "TiAl3", "fit": 1}, "method": "One abrupt interface between two stoichiometric slabs in vacuum, at 0 K, with the film strained to the substrate. Indices are on the axes of each space group's standard setting. Each crystal was relaxed beforehand in r²SCAN+rVV10 in VASP. The learned potential PET-MAD ranked its faces and endings, and with D3 chose the arrangement, and but for magnetic metals and some other magnets set the film's thinning and inner displacements and each slab's far face, which DFT holds as they are. r²SCAN+rVV10 in our DFT code (PAW, 480 eV, dipole correction) relaxed up to 6 Å on each side of the interface, and the same atoms of each slab alone, for up to three pairs of endings. The values are those of the pair with the highest work of separation less the cost of its two cuts, which is the potential's less what the bare slabs gain in DFT. Band edges are those of the unstrained bulk crystals in HSE06, plus any spin–orbit shift from r²SCAN in VASP, lined up by the atoms' potentials in each slab's middle, and followed to the interface along any field there.", "check_against_measurements": {"summary": "The barriers were compared with published measurements on 249 pairs, whatever face was measured and with a pair's two barriers related by its measured gap, and were 0.45 eV off for electrons and 0.53 for holes (root mean square), with the largest misses on wide gaps. Their differences between two substrates under one metal beat predicting none, though for electrons only narrowly without the gaps of over 5 eV, but those between two metals on one substrate didn't: they were 0.44 eV off against 0.38, though 70% of those measured at 0.2 eV or more had the right sign. The works were compared with those of 62 pairs, mostly from liquid drops on ceramics or glass and then raised by 28% (the median by which the solid metals' calculated surface energies exceed their liquids' measured surface tensions), and were 0.76 J/m² too high on average, most of all on nitrides, SiC and diamond, and their differences were worse than predicting none (1.04 against 0.54 J/m²). The dipole is unchecked. Where two metals' barriers were calculated to differ by 0.65 eV or more, the measured difference was typically a third of that, so a ranking of metals is the calculation's, and may not hold in real contacts. The 25 electron barriers that were calculated at 0.6 eV or less, with 1.5 eV or more for holes, were 0.5 eV too low on average. About a fifth of the library was added after this comparison: most of its magnets, ordered alloys and semimetals, every crystal of over 24 atoms, and those with Pr, Nd or a noble gas. Eleven electron barriers with those metals, seven of them Cr's, were then 0.77 eV off, or 0.43 without Cr on BN, which was 2.2 eV too low. Three more were stopped unfinished.", "properties": {"electron barrier": {"bar": "missed, with an error in a change of substrate of 0.63 eV, against a bar of 0.40 and 1.31 for predicting no change", "least_change_taken_as_resolved": "0.65 eV"}, "hole barrier": {"bar": "missed, with an error in a change of substrate of 0.80 eV, against a bar of 0.40 and 1.71 for predicting no change", "least_change_taken_as_resolved": "0.8 eV"}}, "failed": {"a barrier's change between two metals on one substrate": "an error of 0.44 eV, against a bar of 0.40 and 0.38 for predicting no change", "work of separation": "an error in a change of 1.04 J/m², against a bar of 0.45 and 0.54 for predicting no change"}}, "known_limit": "Against measurements of liquid metals on crystals with a gap, this method's works of separation did worse than predicting no change. They are those of ideal, clean faces, and can be many times the measured ones, above all on diamond, SiC and nitrides.", "warnings": ["Nothing tests how far the two crystals would react in time, or whether this interface could be grown. Other faces, endings or oxygen contents can give very different values."], "substrate": {"formula": "CaMg2N2", "space_group": "P-3m1", "lattice_lengths_A": [3.523, 3.523, 6.041], "face": "(0001)", "cells_in_the_ending": 1, "outer_planes_before_relaxing": "Mg, N at 0.6 Å, Ca at 2.2 Å", "on_the_relaxed_bare_face": "each element's outermost atom lies at a depth of 0.0 Å for Mg, 0.6 Å for N and 2.2 Å for Ca", "hse06_gap_eV": 3.31, "r2scan_rvv10_gap_without_spin_orbit_coupling_eV": 2.78, "spin_orbit_coupling_included": false, "bare_ionisation_energy_eV": 3.78, "bare_electron_affinity_eV": 0.48}, "film": {"formula": "TiAl3", "space_group": "I4/mmm", "lattice_lengths_A": [3.816, 3.816, 8.548], "face": "(101)", "cells_in_the_ending": 1, "outer_planes_before_relaxing": "Al, Al at 0.9 Å, Ti at 1.7 Å, Al at 2.6 Å", "on_the_relaxed_bare_face": "each element's outermost atom lies at a depth of 0.0 Å for Al and 1.6 Å for Ti", "note": "The lattice lengths are the unstrained crystal's, and the bare levels the strained film's.", "bare_work_function_eV": 3.96}, "fit": "5 cells of TiAl₃(101) on 8 of CaMg₂N₂(0001), with [1-3-1] along [11-20], in 86.0 Å² and 200 atoms; the film is strained by +1.1% and −4.7% in the plane and +1.3% along its normal", "values": {"electron_barrier_eV": 1.41, "hole_barrier_eV": 1.89, "work_of_separation_J_per_m2": 1.35, "shortest_distance_across_A": 1.9, "interface_dipole_eV": 2.06}, "standard_errors": {}, "definitions": {"electron_barrier_eV": "The substrate's conduction edge less the Fermi level.", "hole_barrier_eV": "The Fermi level less the substrate's valence edge.", "work_of_separation_J_per_m2": "The energy to part the interface into two relaxed slabs, with the film still strained.", "shortest_distance_across_A": "The shortest distance between an atom of the substrate and one of the film.", "interface_dipole_eV": "How far joining raises the film's levels against the substrate's, from where a common vacuum level puts them."}, "search": ["the learned potential PET-MAD, with D3's dispersion, relaxed 32 placings of 2 pairs of endings, and has a work of separation of 1.63 J/m² for this one", "CaMg₂N₂ ends, before relaxing and in one cell of its face, in Mg, N at 0.6 Å, Ca at 2.2 Å", "TiAl₃ ends, before relaxing and in one cell of its face, in Al, Al at 0.9 Å, Ti at 1.7 Å, Al at 2.6 Å"], "other_endings": ["in the same DFT with TiAl₃ ending in Al, Ti at 0.9 Å, Al at 1.7 Å, Al at 2.6 Å, which ranks 0.09 J/m² behind: electron barrier 1.76 eV, hole barrier 1.55 eV, dipole +2.25 eV and work of separation 1.26 J/m², with a bare work function of 4.49 eV for TiAl₃ and Al–N nearest across (its joined cell's furthest atom, of Al, moved 1.85 Å; less sure, for a rearranged joined cell)"], "bonding": "shortest distance across 1.90 Å (Al–N, the film's atom first); contacts within 1.17 times their covalent radii and 0.7 Å of both atoms' shortest: Al–N 4.7 per nm² at 1.90–2.00 Å, Al–Mg 11.6 per nm² at 2.65–3.05 Å", "structure": {"cell_A": [[7.046, 0.0, 0.0], [0.0, 12.205, 0.0], [0.0, 0.0, 44.8]], "symbols": "Mg N Ca N Mg Mg N Ca N Mg Mg N Ca N Mg Mg N Ca N Mg Mg N Ca N Mg Mg N Ca N Mg Mg N Ca N Mg Mg N Ca N Mg Mg N Ca N Mg Mg N Ca N Mg Mg N Ca N Mg Mg N Ca N Mg Mg N Ca N Mg Mg N Ca N Mg Mg N Ca N Mg Mg N Ca N Mg Mg N Ca N Mg Mg N Ca N Mg Mg N Ca N Mg Mg N Ca N Mg Mg N Ca N Mg Mg N Ca N Mg Mg N Ca N Mg Mg N Ca N Mg Al Ti Al Al Al Ti Al Al Al Ti Al Al Al Ti Al Al Al Ti Al Al Al Ti Al Al Al Ti Al Al Al Ti Al Al Al Ti Al Al Al Ti Al Al Al Ti Al Al Al Ti Al Al Al Ti Al Al Al Ti Al Al Al Ti Al Al Al Ti Al Al Al Ti Al Al Al Ti Al Al Al Ti Al Al Al Ti Al Al", "substrate_atoms": 120, "positions_from_the_learned_potential_A": [[1.76, 1.02, 6.63], [0.0, 2.04, 7.22], [0.01, 0.0, 8.82], [1.76, 1.02, 10.45], [0.0, 2.03, 10.99], [1.76, 1.02, 12.68], [-0.0, 2.03, 13.24], [0.0, 0.0, 14.86], [1.76, 1.02, 16.47], [-0.0, 2.03, 17.03], [1.79, 1.04, 18.75], [7.02, 2.07, 19.35], [0.08, 12.07, 20.77], [1.65, 0.97, 22.29], [6.94, 1.37, 23.32], [5.28, 1.02, 6.63], [3.52, 2.04, 7.22], [3.53, 0.0, 8.82], [5.29, 1.02, 10.45], [3.52, 2.03, 10.99], [5.28, 1.02, 12.68], [3.52, 2.03, 13.24], [3.52, 0.0, 14.86], [5.28, 1.02, 16.47], [3.52, 2.03, 17.03], [5.28, 1.02, 18.74], [3.55, 2.06, 19.37], [3.55, 12.16, 20.95], [4.96, 0.8, 22.95], [3.21, 2.03, 23.22], [3.52, 4.07, 6.63], [1.76, 5.09, 7.22], [1.77, 3.06, 8.82], [3.52, 4.07, 10.45], [1.76, 5.09, 10.99], [3.52, 4.07, 12.68], [1.76, 5.09, 13.24], [1.76, 3.05, 14.86], [3.52, 4.07, 16.47], [1.76, 5.09, 17.03], [3.5, 4.06, 18.77], [1.75, 5.1, 19.33], [1.59, 3.0, 21.0], [3.48, 4.21, 22.96], [1.67, 5.44, 23.23], [1.76, 7.12, 6.63], [0.0, 8.14, 7.22], [0.01, 6.11, 8.82], [1.76, 7.12, 10.45], [0.0, 8.14, 10.99], [1.76, 7.12, 12.68], [-0.0, 8.14, 13.24], [7.05, 6.1, 14.86], [1.76, 7.12, 16.47], [-0.0, 8.14, 17.03], [1.76, 7.13, 18.68], [7.03, 8.1, 19.23], [0.05, 6.23, 20.85], [1.8, 7.18, 22.21], [0.32, 8.37, 23.11], [0.0, 4.07, 6.63], [5.29, 5.09, 7.22], [5.29, 3.06, 8.82], [0.0, 4.07, 10.45], [5.29, 5.09, 10.99], [7.05, 4.07, 12.68], [5.28, 5.09, 13.24], [5.28, 3.05, 14.86], [7.05, 4.07, 16.47], [5.28, 5.09, 17.03], [7.04, 4.08, 18.74], [5.27, 5.07, 19.4], [5.28, 3.05, 20.96], [7.04, 4.02, 22.75], [5.34, 5.2, 23.22], [5.28, 7.12, 6.63], [3.52, 8.14, 7.22], [3.53, 6.11, 8.82], [5.29, 7.12, 10.45], [3.52, 8.14, 10.99], [5.28, 7.12, 12.68], [3.52, 8.14, 13.24], [3.52, 6.1, 14.86], [5.28, 7.12, 16.47], [3.52, 8.14, 17.03], [5.28, 7.11, 18.69], [3.54, 8.11, 19.23], [3.45, 6.16, 20.85], [5.44, 7.29, 22.89], [3.41, 8.23, 23.18], [3.52, 10.17, 6.63], [1.76, 11.19, 7.22], [1.77, 9.16, 8.82], [3.52, 10.17, 10.45], [1.76, 11.19, 10.99], [3.52, 10.17, 12.68], [1.76, 11.19, 13.24], [1.76, 9.15, 14.86], [3.52, 10.17, 16.47], [1.76, 11.19, 17.03], [3.54, 10.18, 18.7], [1.76, 11.19, 19.21], [1.83, 9.19, 20.8], [3.55, 10.11, 22.24], [1.82, 11.19, 23.09], [0.0, 10.17, 6.63], [5.29, 11.19, 7.22], [5.29, 9.16, 8.82], [0.0, 10.17, 10.45], [5.29, 11.19, 10.99], [7.05, 10.17, 12.68], [5.28, 11.19, 13.24], [5.28, 9.15, 14.86], [7.05, 10.17, 16.47], [5.28, 11.19, 17.03], [7.05, 10.14, 18.68], [5.3, 11.19, 19.24], [5.31, 9.15, 20.84], [0.06, 10.21, 22.22], [5.33, 10.81, 23.12], [5.1, 5.51, 38.17], [6.76, 3.3, 37.35], [4.2, 3.61, 36.48], [5.84, 1.47, 35.57], [6.06, 4.22, 34.69], [3.49, 4.53, 33.8], [5.15, 2.4, 32.94], [5.38, 5.14, 32.06], [7.01, 3.0, 31.17], [4.45, 3.3, 30.3], [6.1, 1.18, 29.43], [6.36, 3.94, 28.55], [3.75, 4.19, 27.68], [5.47, 2.23, 26.72], [5.69, 5.01, 26.1], [0.22, 3.64, 24.6], [0.87, 7.95, 38.17], [2.53, 5.74, 37.35], [7.02, 6.05, 36.48], [1.61, 3.91, 35.57], [1.84, 6.66, 34.69], [6.31, 6.97, 33.8], [0.92, 4.84, 32.94], [1.15, 7.58, 32.06], [2.79, 5.44, 31.17], [0.21, 5.75, 30.32], [1.89, 3.61, 29.44], [2.09, 6.33, 28.57], [6.55, 6.73, 27.74], [1.24, 4.55, 26.79], [1.24, 7.1, 25.84], [3.41, 4.35, 24.93], [6.51, 0.62, 38.17], [1.12, 10.62, 37.35], [5.61, 10.94, 36.48], [0.2, 8.79, 35.57], [0.43, 11.54, 34.69], [4.9, 11.85, 33.8], [6.56, 9.72, 32.94], [6.79, 0.26, 32.06], [1.38, 10.32, 31.17], [5.86, 10.64, 30.3], [0.45, 8.52, 29.45], [0.69, 11.24, 28.52], [5.18, 11.58, 27.64], [6.8, 9.37, 26.76], [0.08, 12.17, 25.92], [1.92, 9.56, 25.31], [3.69, 10.39, 38.17], [5.35, 8.18, 37.35], [2.79, 8.5, 36.48], [4.43, 6.35, 35.57], [4.65, 9.1, 34.69], [2.08, 9.41, 33.8], [3.74, 7.28, 32.94], [3.97, 10.02, 32.06], [5.61, 7.88, 31.17], [3.04, 8.19, 30.29], [4.68, 6.05, 29.42], [4.92, 8.82, 28.5], [2.33, 9.07, 27.75], [3.87, 6.94, 26.74], [4.38, 9.83, 25.84], [5.57, 7.47, 24.81], [2.28, 3.06, 38.17], [3.94, 0.86, 37.35], [1.38, 1.17, 36.48], [3.02, 11.23, 35.57], [3.25, 1.77, 34.69], [0.67, 2.09, 33.8], [2.33, 12.16, 32.94], [2.56, 2.7, 32.06], [4.2, 0.56, 31.17], [1.63, 0.86, 30.3], [3.29, 10.96, 29.41], [3.53, 1.47, 28.51], [0.9, 1.76, 27.72], [2.6, 11.8, 26.73], [2.69, 2.18, 26.01], [4.68, 0.51, 24.86]], "relaxed_positions_A": [[1.76, 1.02, 6.63], [0.0, 2.04, 7.22], [0.01, 0.0, 8.82], [1.76, 1.02, 10.45], [0.0, 2.03, 10.99], [1.76, 1.02, 12.68], [0.0, 2.03, 13.24], [0.0, 0.0, 14.86], [1.76, 1.02, 16.47], [0.0, 2.03, 17.03], [1.79, 1.04, 18.78], [7.03, 2.06, 19.35], [0.08, 12.09, 20.8], [1.66, 0.97, 22.32], [6.99, 1.18, 23.48], [5.28, 1.02, 6.63], [3.52, 2.04, 7.22], [3.53, 0.0, 8.82], [5.29, 1.02, 10.45], [3.52, 2.03, 10.99], [5.28, 1.02, 12.68], [3.52, 2.03, 13.24], [3.52, 0.0, 14.86], [5.28, 1.02, 16.47], [3.52, 2.03, 17.03], [5.28, 1.03, 18.76], [3.55, 2.05, 19.37], [3.56, 12.16, 20.97], [4.98, 0.74, 23.0], [3.23, 1.98, 23.27], [3.52, 4.07, 6.63], [1.76, 5.09, 7.22], [1.77, 3.06, 8.82], [3.52, 4.07, 10.45], [1.76, 5.09, 10.99], [3.52, 4.07, 12.68], [1.76, 5.09, 13.24], [1.76, 3.05, 14.86], [3.52, 4.07, 16.47], [1.76, 5.09, 17.03], [3.51, 4.05, 18.79], [1.75, 5.1, 19.32], [1.6, 3.02, 21.07], [3.48, 4.19, 22.9], [1.7, 5.46, 23.27], [1.76, 7.12, 6.63], [0.0, 8.14, 7.22], [0.01, 6.11, 8.82], [1.76, 7.12, 10.45], [0.0, 8.14, 10.99], [1.76, 7.12, 12.68], [0.0, 8.14, 13.24], [7.05, 6.1, 14.86], [1.76, 7.12, 16.47], [0.0, 8.14, 17.03], [1.76, 7.13, 18.7], [7.03, 8.11, 19.23], [0.05, 6.19, 20.89], [1.81, 7.2, 22.22], [0.32, 8.38, 23.11], [0.0, 4.07, 6.63], [5.29, 5.09, 7.22], [5.29, 3.06, 8.82], [0.0, 4.07, 10.45], [5.29, 5.09, 10.99], [7.05, 4.07, 12.68], [5.28, 5.09, 13.24], [5.28, 3.05, 14.86], [7.05, 4.07, 16.47], [5.28, 5.09, 17.03], [7.04, 4.07, 18.77], [5.27, 5.08, 19.39], [5.29, 3.08, 21.06], [7.01, 4.21, 22.64], [5.29, 5.3, 23.21], [5.28, 7.12, 6.63], [3.52, 8.14, 7.22], [3.53, 6.11, 8.82], [5.29, 7.12, 10.45], [3.52, 8.14, 10.99], [5.28, 7.12, 12.68], [3.52, 8.14, 13.24], [3.52, 6.1, 14.86], [5.28, 7.12, 16.47], [3.52, 8.14, 17.03], [5.28, 7.11, 18.7], [3.54, 8.11, 19.23], [3.43, 6.14, 20.85], [5.44, 7.35, 22.94], [3.41, 8.25, 23.17], [3.52, 10.17, 6.63], [1.76, 11.19, 7.22], [1.77, 9.16, 8.82], [3.52, 10.17, 10.45], [1.76, 11.19, 10.99], [3.52, 10.17, 12.68], [1.76, 11.19, 13.24], [1.76, 9.15, 14.86], [3.52, 10.17, 16.47], [1.76, 11.19, 17.03], [3.54, 10.19, 18.72], [1.76, 11.2, 19.21], [1.83, 9.19, 20.8], [3.56, 10.11, 22.19], [1.86, 11.15, 23.09], [0.0, 10.17, 6.63], [5.29, 11.19, 7.22], [5.29, 9.16, 8.82], [0.0, 10.17, 10.45], [5.29, 11.19, 10.99], [7.05, 10.17, 12.68], [5.28, 11.19, 13.24], [5.28, 9.15, 14.86], [7.05, 10.17, 16.47], [5.28, 11.19, 17.03], [7.05, 10.16, 18.69], [5.3, 11.2, 19.25], [5.32, 9.15, 20.85], [0.08, 10.21, 22.21], [5.33, 10.78, 23.13], [5.08, 5.49, 38.25], [6.73, 3.28, 37.43], [4.18, 3.6, 36.55], [5.82, 1.45, 35.65], [6.04, 4.2, 34.77], [3.47, 4.52, 33.88], [5.13, 2.38, 33.02], [5.36, 5.12, 32.13], [6.99, 2.99, 31.24], [4.43, 3.3, 30.34], [6.08, 1.17, 29.49], [6.35, 3.92, 28.57], [3.73, 4.16, 27.69], [5.47, 2.22, 26.69], [5.67, 5.03, 26.11], [0.09, 3.68, 24.46], [0.85, 7.93, 38.25], [2.51, 5.72, 37.43], [7.0, 6.04, 36.55], [1.59, 3.89, 35.65], [1.81, 6.64, 34.77], [6.29, 6.96, 33.88], [0.9, 4.82, 33.02], [1.13, 7.56, 32.13], [2.76, 5.43, 31.24], [0.19, 5.74, 30.36], [1.86, 3.6, 29.49], [2.07, 6.3, 28.58], [6.51, 6.73, 27.79], [1.22, 4.54, 26.71], [1.2, 7.11, 25.91], [3.46, 4.27, 24.9], [6.48, 0.61, 38.25], [1.1, 10.6, 37.43], [5.59, 10.92, 36.55], [0.18, 8.77, 35.65], [0.4, 11.52, 34.77], [4.88, 11.84, 33.88], [6.54, 9.71, 33.02], [6.77, 0.24, 32.13], [1.36, 10.31, 31.24], [5.83, 10.62, 30.36], [0.42, 8.51, 29.5], [0.69, 11.21, 28.59], [5.16, 11.56, 27.73], [6.78, 9.37, 26.77], [0.05, 12.11, 26.03], [1.95, 9.52, 25.34], [3.67, 10.37, 38.25], [5.33, 8.16, 37.43], [2.77, 8.48, 36.55], [4.41, 6.33, 35.65], [4.63, 9.08, 34.77], [2.06, 9.4, 33.88], [3.72, 7.27, 33.02], [3.95, 10.01, 32.13], [5.58, 7.87, 31.24], [3.01, 8.17, 30.34], [4.65, 6.04, 29.47], [4.89, 8.81, 28.55], [2.3, 9.05, 27.79], [3.83, 6.94, 26.73], [4.38, 9.88, 25.89], [5.58, 7.53, 24.86], [2.26, 3.05, 38.25], [3.92, 0.84, 37.43], [1.36, 1.16, 36.55], [3.0, 11.22, 35.65], [3.22, 1.76, 34.77], [0.65, 2.07, 33.88], [2.31, 12.15, 33.02], [2.54, 2.68, 32.13], [4.17, 0.55, 31.24], [1.61, 0.86, 30.35], [3.26, 10.95, 29.47], [3.54, 1.46, 28.56], [0.9, 1.74, 27.76], [2.59, 11.79, 26.78], [2.72, 2.15, 26.05], [4.65, 0.41, 24.91]], "largest_force_eV_per_A": 0.068}, "run_times": ["structure search with the learned potential PET-MAD and D3 (200 atoms): 470 s on 16 vCPUs (AMD EPYC).", "r²SCAN+rVV10 potentials and edges of a bulk crystal in our DFT code (5 atoms): 5 s on 16 vCPUs (AMD EPYC).", "HSE06 band edges of a bulk crystal in our DFT code (5 atoms): 5 s on 16 vCPUs (AMD EPYC).", "r²SCAN+rVV10 relaxation of a slab in our DFT code, 5 runs (80 to 200 atoms): 29 to 668 s each on 16 vCPUs (AMD EPYC).", "r²SCAN+rVV10 single point of a slab in our DFT code, 2 runs (200 atoms): 462 to 527 s each on 60 vCPUs (Intel Xeon).", "r²SCAN+rVV10 single point of a slab in our DFT code, 3 runs (80 to 120 atoms): 34 to 203 s each on 16 vCPUs (AMD EPYC, Intel Xeon)."]}